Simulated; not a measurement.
{"reaction": "ScCl3 + (CH3)3CNH2 → Sc((CH3)3CNH)Cl2 + HCl", "what": "Protolysis in the gas: the (CH3)3CNH of (CH3)3CNH2 takes the place of Cl on Sc, and that leaves with its H.", "about": "One reaction of two uncharged molecules in the gas. The first is a precursor for atomic layer or chemical vapour deposition, a fragment of one or the product of its earlier exchanges, and the other a co-reactant, etchant, by-product or radical that it may meet. Such reactions run where doses overlap, and are only analogues of those on a surface. The reaction was listed by rule, so the same pair may react faster in another way, and its molecules may never have been made. Each is taken as a monomer, though some, such as BH3 and many of Al's, dimerise. Formulas show which atoms are joined, and no multiple bonds.", "method": {"program": "PySCF 2.15.1, in Gaussian basis sets with density fitting. Elements beyond Kr have scalar-relativistic core potentials, and lighter ones no relativity.", "search": "The learned potential OrbMol-v2 searched each molecule's shapes, conformers and spins. It sought the path from random guesses with the bonds half made, and by drawing the free molecules together, and followed each saddle down on both sides. Isomers of one complex are taken to interconvert freely.", "structures": "The lowest few forms of each molecule and the lowest path's saddles were relaxed in ωB97X-D3(BJ), in def2-TZVP with def2-SVP on C and H. So were that path's intermediates, and the reactants' complex and the deepest one where the potential binds them by over 34 kJ/mol, in one whole spin. That functional also gave the harmonic vibrations (by finite differences), the dipoles, the Mayer bond orders and the Hirshfeld charges, whose free atoms are spherical, spin-restricted Hartree–Fock ones.", "energies": "Single points on those structures in def2-TZVPD, with no counterpoise correction. ωB97M-V is the main method, and each molecule has the spin that is lowest in it. Open shells are unrestricted, and so is a singlet saddle, pair's complex or molecule with a partly filled d shell, where ωB97X-D3(BJ) finds that lower. Those states were tested for stability only in that functional, from which the others start. The d⁰ molecules of Cr, Ru and Os were tested too, unless a doubt says otherwise, but are taken as open shells only where all four functionals prefer that by 8 kJ/mol or more, since exact exchange favours it. Other singlet molecules are restricted and untested. r²SCAN has no exact exchange, and usually puts barriers too low. Spin–orbit coupling is left out, but for the levels of free O, OH and halogen atoms, which are from separate first-order PBE0 runs in our DFT code.", "CCSD(T)": "On restricted Hartree–Fock orbitals with a frozen core, in def2-TZVPP, plus MP2's change on going to def2-QZVPP. It isn't extrapolated to a complete basis. Transition metals' outer s and p shells, and the d shells of Ga to Br and In to I, are correlated in these valence bases with no counterpoise correction, which overbinds their saddles and complexes (by up to 26 kJ/mol, or 39%, in a few tests in MP2).", "thermal_terms": "Ideal gases at 1 bar, of rigid rotors with unscaled harmonic vibrations, each in one conformer. The entropy of modes under about 100 cm⁻¹ is damped by Grimme's formula. All the methods share these terms.", "rates": "Transition-state theory from the free reactants over each saddle, with Eckart's tunnelling. That is in series with their meeting, as hard spheres 5 Å across, and with the products' parting, by detailed balance with such a meeting (or for a single product, with its falling apart at kT/h). They're forward rates, in the limit of high pressure, with any complex in a steady state. An error of 10 kJ/mol changes one eightfold at 300 °C. The shared entropies' error can be tenfold too, and isn't in the spread."}, "known_errors": ["Against measurements on small molecules, ωB97M-V missed three of our five marks. Its reaction enthalpies are off by 7 kJ/mol on average (8%) in 27 cases with no transition metal, which passed, and by 20 (24%) in 14 with one, which missed. Its 16 rates of abstraction are off threefold on average, which passed. Its 12 other rates are off twentyfold, and their changes between like cases by 106%, which missed. The worst are its only two of transition metals: Ti(NMe2)4 with NH3 is ten million times too slow, for no known reason, and Fe(CO)4 with H2, which changes spin, 20,000 times too fast. Its 20 activation energies are off by 7 kJ/mol (42%), which missed. In that order CCSD(T), which lacks that Ti case, is off by 6%, 16%, elevenfold, eightfold and 21%. Four more cases have no calculated rate. Nearly all the rates are of silanes and germanes, and none is of Mo, W, Ru, Rh or Ir, nor of an exchange between centres, a silylation, an addition to an oxo or a transfer of O.", "In 47 random cases with a rate, most of them small, a separate search from other random starts gave one over ten times higher in 1 (2%), by 300,000 times, and over ten times lower in 2.", "DFT refines only the potential's lowest saddle for a stage, unless that fails. "], "molecules": {"ScCl3": {"spin": "singlet", "reacting_bonds": ["Sc–Cl 2.27 Å, order 1.09"], "charges_e": ["Sc +0.70"], "dipole_D": 0.01, "symmetry_number": 6}, "(CH3)3CNH2": {"spin": "singlet", "reacting_bonds": ["H–N 1.02 Å, order 0.99"], "dipole_D": 1.29, "symmetry_number": 1}, "Sc((CH3)3CNH)Cl2": {"spin": "singlet", "reacting_bonds": ["Sc–N 1.94 Å, order 1.00"], "charges_e": ["Sc +0.57"], "dipole_D": 5.06, "symmetry_number": 1}, "HCl": {"spin": "singlet", "reacting_bonds": ["H–Cl 1.28 Å, order 0.99"], "dipole_D": 1.26, "symmetry_number": 1}}, "reaction_enthalpy_at_298_K_kJ_mol": {"ωB97M-V": 84.2, "PW6B95-D3(BJ)": 85.2, "PBE0-D3(BJ)": 84.6, "r²SCAN-D4": 87.0, "CCSD(T)": 75.3, "range": "11.7 kJ/mol, 14% of their mean size", "signs": "agree"}, "of_which_zero_point_kJ_mol": -14.5, "reaction_entropy_at_298_K_J_mol_K": -24.3, "ωB97M-V_reaction_free_energy_at_1_bar_kJ_mol": {"100 °C": 93.7, "200 °C": 96.5, "300 °C": 99.2, "400 °C": 101.9}, "paths": [{"whole_spin": "singlet", "tries": 72, "path": "The lowest found. A lower one may exist.", "stages": [{"no_barrier": "On the potential the free products can fall together into the reactants' complex with no barrier. ωB97X-D3(BJ) single points at 20 places on that approach, from +2 to -289 kJ/mol over those molecules in their lowest spins, show none over 4 kJ/mol, though one between two of them wouldn't show, and that functional and basis tend to bind more than ωB97M-V does."}], "lowest_complexes_found": [{"what": "the reactants' complex", "enthalpy_over_the_free_reactants_at_298_K_kJ_mol": {"ωB97M-V": -173.4, "PW6B95-D3(BJ)": -170.3, "PBE0-D3(BJ)": -174.5, "r²SCAN-D4": -170.3, "range": "4.2 kJ/mol, 2% of their mean size", "signs": "agree"}, "entropy_at_298_K_J_mol_K": -162.1, "parting": ["Sc–Cl 2.30 Å, order 1.03", "H–N 1.02 Å, order 0.95"], "forming": ["Sc–N 2.24 Å, order 0.43", "H–Cl 3.07 Å, order 0.00"], "charge_on_the_first_reactants_atoms_e": -0.35}]}], "rates": {"no_saddle": "The methods enter only by the reaction's free energy, so their agreement says nothing of the rate's error.", "°C": [100, 200, 300, 400], "log10_rate_constant_cm3_per_molecule_and_s": {"ωB97M-V": [-22.5, -20.0, -18.3, -17.2], "PW6B95-D3(BJ)": [-22.7, -20.1, -18.4, -17.3], "PBE0-D3(BJ)": [-22.6, -20.0, -18.4, -17.2], "r²SCAN-D4": [-22.9, -20.3, -18.6, -17.4], "CCSD(T)": [-21.3, -19.0, -17.5, -16.5], "range": [1.6, 1.3, 1.1, 0.9]}, "ωB97M-V_log10_chance_per_collision": [-13.0, -10.6, -8.9, -7.8], "ωB97M-V_limited_at_300_°C_by": "the products' parting, so this is only a ceiling, and the need to line up can make the real rate far lower"}, "doubts": ["Some of these results are doubtful; see the notes after them."], "notes_on_the_results": {"doubts": ["At 100 °C and 1 bar a complex's free energy in ωB97M-V is 112 kJ/mol under both the free reactants' and the products'. So once collisions have cooled it the pair can be held there, and the products may come far more slowly than this rate, which counts only free reactants."]}, "run_times": ["search over shapes, conformers and spins, with the learned potential OrbMol-v2, 4 runs (2 to 18 atoms): 10 to 91 s each on 4 vCPUs (AMD EPYC).", "ωB97X-D3(BJ) relaxations and vibrations, and single points in four functionals, in PySCF, 2 runs (4 to 18 atoms): 77 to 1,815 s each on 8 vCPUs (AMD EPYC).", "ωB97X-D3(BJ) relaxations and vibrations, and single points in four functionals, in PySCF, 2 runs (2 to 16 atoms): 8 to 340 s each on 4 vCPUs (AMD EPYC).", "search for a reaction's path, with the learned potential OrbMol-v2 (20 atoms): 359 s on 16 vCPUs (Intel Xeon).", "ωB97X-D3(BJ) single points along a path, in PySCF (20 atoms): 289 s on 16 vCPUs (AMD EPYC).", "ωB97X-D3(BJ) relaxation of a complex, its vibrations, and single points in four functionals, in PySCF (20 atoms): 1,311 s on 16 vCPUs (AMD EPYC).", "CCSD(T) in a triple-zeta basis, and MP2 in that and a quadruple-zeta one, in PySCF (4 atoms): 182 s on 8 vCPUs (AMD EPYC).", "CCSD(T) in a triple-zeta basis, and MP2 in that and a quadruple-zeta one, in PySCF (16 atoms): 439 s on 16 vCPUs (AMD EPYC).", "CCSD(T) in a triple-zeta basis, and MP2 in that and a quadruple-zeta one, in PySCF (18 atoms): 5,644 s on 32 vCPUs (AMD EPYC).", "CCSD(T) in a triple-zeta basis, and MP2 in that and a quadruple-zeta one, in PySCF (2 atoms): 4 s on 4 vCPUs (AMD EPYC)."]}